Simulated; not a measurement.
{"series": "Clusters of 5 atoms on bare monoclinic HfO₂(-111)", "what_changes": "the metal", "about": "These values are gathered from the members' own records, and the series may have further members that aren't given here. A pair of members is compared in the methods that have both. The methods disagree on it if two put it in opposite orders, each by more than any stated margin, and it's otherwise too close to tell if one is within that margin. Signs are counted likewise. A percentage is null where the mean size is within the margin. Agreement between methods doesn't show that they're right.", "quantities": [{"quantity": "heaped less flat, for the whole cluster (positive if flat is lower), in eV", "methods_and_checks": ["Slab DFT in our DFT code, on the lowest flat and heaped clusters that a search with learned potentials and DFT found. Each semilocal method relaxed those, and any hybrid's or VASP's values are single points. A positive binding is a gain. One that breaks or much stretches a bond of the slab counts as reacted, and is used only where no other was found, or where most clusters react. A cluster is heaped if an atom sits on top of others, or stands over 1.2 Å above one and clearly further from the slab, so an upright one counts. Any other is called flat, and can be tilted, puckered or even three-dimensional. Either may be a saddle. This method missed our own marks against measurements. In r²SCAN+rVV10, dimers' binding on metals had a median error of 47% (0.09 eV; always guessing the measured median gives 34%), too strong in 6 of 14, with the right sign in 10 of 11 changes over 0.1 eV. Lone atoms' binding, nearly all on metals, had a median error of 26% (0.53 eV; always guessing the measured median gives 15%), too strong in 21 of 26, with the right sign in 48 of 62 changes over 0.1 eV. Whether the flat cluster of six is the lower gave the observed wetting in 50 of 59 pairs, and wrongly said 'wets' in 9 and 'does not wet' in 0, while guessing that metals alone are wetted gets 50. No nitride, silica or passivated face was among these. The search can miss a form's lowest cluster, and the slab, its mesh or a sheet's cell can be too small. A search of twice the effort from another seed, on 25 random pairs whose surface mostly stays intact, ended over 0.1 eV lower for 8 of 129 structures and as much higher for 1 (by at most 1.2 eV, or 11% of that one's binding against free atoms). It found 6 forms that the first hadn't, and missed 3. With a denser mesh (and a metal one layer thicker) or a wider sheet, the binding per atom of 12 clusters of four against free atoms moved by at most 0.09 eV (2%). Heaped less flat moved by at most 0.11 eV (10% of its mean size), but for one case whose new search missed the lowest heap, by 2.0 eV."], "members": [{"member": "Ag", "r²SCAN+rVV10": 0.33, "PBEsol": 0.18, "rev-vdW-DF2": 0.18}, {"member": "Al", "note": "Its flat form's atoms differ in height by 1.1 Å, so that form isn't a level layer. Its own record lists doubts.", "r²SCAN+rVV10": -0.34, "PBEsol": -0.47, "rev-vdW-DF2": -0.24}, {"member": "Au", "note": "Its own record lists doubts.", "r²SCAN+rVV10": 0.01, "PBEsol": -0.08, "rev-vdW-DF2": -0.06}, {"member": "Bi", "note": "In PBEsol its lone adatom is another, from a wider search.", "r²SCAN+rVV10": -0.39, "PBEsol": -0.65, "rev-vdW-DF2": -0.46}, {"member": "Co", "note": "Its flat form's atoms differ in height by 1.1 Å, so that form isn't a level layer. Its own record lists doubts.", "r²SCAN+rVV10": -0.02, "PBEsol": -0.08, "rev-vdW-DF2": 0.0}, {"member": "Cu", "r²SCAN+rVV10": 0.59, "PBEsol": 0.56, "rev-vdW-DF2": 0.41}, {"member": "Fe", "note": "Its flat form's atoms differ in height by 1.0 Å, so that form isn't a level layer. Its own record lists doubts.", "r²SCAN+rVV10": -0.28, "PBEsol": -0.6, "rev-vdW-DF2": -0.6}, {"member": "In", "note": "Its flat form's atoms differ in height by 0.8 Å, so that form isn't a level layer. Its own record lists doubts.", "r²SCAN+rVV10": 0.38, "PBEsol": 0.36, "rev-vdW-DF2": 0.33}, {"member": "Ir", "note": "Its flat form's atoms differ in height by 0.9 Å, so that form isn't a level layer. In rev-vdW-DF2 its lone adatom is another, from a wider search. Its own record lists doubts.", "r²SCAN+rVV10": -0.53, "PBEsol": -0.85, "rev-vdW-DF2": -0.69}, {"member": "Mg", "note": "Its own record lists doubts.", "r²SCAN+rVV10": 0.04}, {"member": "Mn", "note": "Its own record lists doubts.", "r²SCAN+rVV10": 0.04, "PBEsol": -0.15}, {"member": "Mo", "note": "Its own record lists doubts.", "r²SCAN+rVV10": -0.8, "PBEsol": -0.93, "rev-vdW-DF2": -0.79}, {"member": "Nb", "note": "Its own record lists doubts.", "r²SCAN+rVV10": -0.37, "PBEsol": -0.58, "rev-vdW-DF2": -0.57}, {"member": "Ni", "note": "Its own record lists doubts.", "r²SCAN+rVV10": -0.34, "PBEsol": -0.81, "rev-vdW-DF2": -0.68}, {"member": "Pd", "note": "Its own record lists doubts.", "r²SCAN+rVV10": -0.85, "PBEsol": -0.77, "rev-vdW-DF2": -0.76}, {"member": "Pt", "note": "Its flat form's atoms differ in height by 0.9 Å, so that form isn't a level layer. Its own record lists doubts.", "r²SCAN+rVV10": -0.65, "PBEsol": -0.75, "rev-vdW-DF2": -0.65}, {"member": "Re", "note": "Its flat form's atoms differ in height by 0.9 Å, so that form isn't a level layer. Its own record lists doubts.", "r²SCAN+rVV10": -1.73, "PBEsol": -2.03, "rev-vdW-DF2": -1.85}, {"member": "Rh", "note": "Its own record lists doubts.", "r²SCAN+rVV10": -1.12, "PBEsol": -1.47, "rev-vdW-DF2": -1.35}, {"member": "Ru", "note": "Its own record lists doubts.", "r²SCAN+rVV10": -1.23, "PBEsol": -1.25, "rev-vdW-DF2": -1.15}, {"member": "Sb", "note": "In PBEsol its lone adatom is another, from a wider search.", "r²SCAN+rVV10": -0.12, "PBEsol": -0.38, "rev-vdW-DF2": -0.13}, {"member": "Ta", "note": "Its own record lists doubts.", "r²SCAN+rVV10": -1.08, "PBEsol": -1.07, "rev-vdW-DF2": -1.12}, {"member": "Ti", "note": "Its flat form's atoms differ in height by 1.1 Å, so that form isn't a level layer. In PBEsol its lone adatom is another, from a wider search. Its own record lists doubts.", "r²SCAN+rVV10": 0.06, "PBEsol": -0.21, "rev-vdW-DF2": -0.17}, {"member": "W", "note": "Its own record lists doubts.", "r²SCAN+rVV10": -1.13, "PBEsol": -1.3, "rev-vdW-DF2": -1.29}, {"member": "Zn", "note": "Its flat form's atoms differ in height by 0.9 Å, so that form isn't a level layer.", "r²SCAN+rVV10": -0.14, "PBEsol": -0.24, "rev-vdW-DF2": -0.27}], "agreement": {"margin": 0.05, "all methods": {"on_each_member's_sign": {"agree": 19, "disagree": 1, "too_close_to_tell": 3}, "on_each_pair's_order": {"agree": 219, "disagree": 11, "too_close_to_tell": 23}}, "PBEsol against r²SCAN+rVV10": {"on_each_member's_sign": {"agree": 19, "disagree": 1, "too_close_to_tell": 3}, "on_each_pair's_order": {"agree": 223, "disagree": 7, "too_close_to_tell": 23}, "mean_difference": -0.168, "mean_absolute_difference_as_percent_of_the_mean_size": 32.2, "mean_absolute_difference_in_changes_between_members_as_percent_of_their_mean_size": 23.5}, "rev-vdW-DF2 against r²SCAN+rVV10": {"on_each_member's_sign": {"agree": 19, "disagree": 1, "too_close_to_tell": 2}, "on_each_pair's_order": {"agree": 204, "disagree": 5, "too_close_to_tell": 22}, "mean_difference": -0.0982, "mean_absolute_difference_as_percent_of_the_mean_size": 22.1, "mean_absolute_difference_in_changes_between_members_as_percent_of_their_mean_size": 21.6}}}, {"quantity": "binding per atom, against lone adatoms, in eV", "methods_and_checks": ["Slab DFT in our DFT code, on the lowest flat and heaped clusters that a search with learned potentials and DFT found. Each semilocal method relaxed those, and any hybrid's or VASP's values are single points. A positive binding is a gain. One that breaks or much stretches a bond of the slab counts as reacted, and is used only where no other was found, or where most clusters react. A cluster is heaped if an atom sits on top of others, or stands over 1.2 Å above one and clearly further from the slab, so an upright one counts. Any other is called flat, and can be tilted, puckered or even three-dimensional. Either may be a saddle. This method missed our own marks against measurements. In r²SCAN+rVV10, dimers' binding on metals had a median error of 47% (0.09 eV; always guessing the measured median gives 34%), too strong in 6 of 14, with the right sign in 10 of 11 changes over 0.1 eV. Lone atoms' binding, nearly all on metals, had a median error of 26% (0.53 eV; always guessing the measured median gives 15%), too strong in 21 of 26, with the right sign in 48 of 62 changes over 0.1 eV. Whether the flat cluster of six is the lower gave the observed wetting in 50 of 59 pairs, and wrongly said 'wets' in 9 and 'does not wet' in 0, while guessing that metals alone are wetted gets 50. No nitride, silica or passivated face was among these. The search can miss a form's lowest cluster, and the slab, its mesh or a sheet's cell can be too small. A search of twice the effort from another seed, on 25 random pairs whose surface mostly stays intact, ended over 0.1 eV lower for 8 of 129 structures and as much higher for 1 (by at most 1.2 eV, or 11% of that one's binding against free atoms). It found 6 forms that the first hadn't, and missed 3. With a denser mesh (and a metal one layer thicker) or a wider sheet, the binding per atom of 12 clusters of four against free atoms moved by at most 0.09 eV (2%). Heaped less flat moved by at most 0.11 eV (10% of its mean size), but for one case whose new search missed the lowest heap, by 2.0 eV."], "members": [{"member": "Ag", "r²SCAN+rVV10": 1.01, "PBEsol": 1.12, "rev-vdW-DF2": 1.0}, {"member": "Al", "note": "Its flat form's atoms differ in height by 1.1 Å, so that form isn't a level layer. Its own record lists doubts.", "r²SCAN+rVV10": 0.54, "PBEsol": 0.59, "rev-vdW-DF2": 0.49}, {"member": "Au", "note": "Its own record lists doubts.", "r²SCAN+rVV10": 1.12, "PBEsol": 1.28, "rev-vdW-DF2": 1.14}, {"member": "Bi", "note": "In PBEsol its lone adatom is another, from a wider search.", "r²SCAN+rVV10": 1.21, "PBEsol": 1.37, "rev-vdW-DF2": 1.32}, {"member": "Co", "note": "Its flat form's atoms differ in height by 1.1 Å, so that form isn't a level layer. Its own record lists doubts.", "r²SCAN+rVV10": 1.1, "PBEsol": 1.75, "rev-vdW-DF2": 1.54}, {"member": "Cu", "r²SCAN+rVV10": 1.14, "PBEsol": 1.27, "rev-vdW-DF2": 1.11}, {"member": "Fe", "note": "Its flat form's atoms differ in height by 1.0 Å, so that form isn't a level layer. Its own record lists doubts.", "r²SCAN+rVV10": 1.12, "PBEsol": 1.7, "rev-vdW-DF2": 1.54}, {"member": "In", "note": "Its flat form's atoms differ in height by 0.8 Å, so that form isn't a level layer. Its own record lists doubts.", "r²SCAN+rVV10": 0.54, "PBEsol": 0.62, "rev-vdW-DF2": 0.56}, {"member": "Ir", "note": "Its flat form's atoms differ in height by 0.9 Å, so that form isn't a level layer. In rev-vdW-DF2 its lone adatom is another, from a wider search. Its own record lists doubts.", "r²SCAN+rVV10": 2.09, "PBEsol": 2.29, "rev-vdW-DF2": 2.15}, {"member": "Mg", "note": "Its own record lists doubts.", "r²SCAN+rVV10": 0.29, "PBEsol": 0.34, "rev-vdW-DF2": 0.22}, {"member": "Mn", "note": "Its own record lists doubts.", "r²SCAN+rVV10": 0.63, "PBEsol": 1.11, "rev-vdW-DF2": 0.94}, {"member": "Mo", "note": "Its own record lists doubts.", "r²SCAN+rVV10": 2.36, "PBEsol": 3.23, "rev-vdW-DF2": 2.96}, {"member": "Nb", "note": "Its own record lists doubts.", "r²SCAN+rVV10": 2.06, "PBEsol": 2.6, "rev-vdW-DF2": 2.49}, {"member": "Ni", "note": "Its own record lists doubts.", "r²SCAN+rVV10": 1.14, "PBEsol": 1.51, "rev-vdW-DF2": 1.44}, {"member": "Pd", "note": "Its own record lists doubts.", "r²SCAN+rVV10": 0.72, "PBEsol": 0.76, "rev-vdW-DF2": 0.69}, {"member": "Pt", "note": "Its flat form's atoms differ in height by 0.9 Å, so that form isn't a level layer. Its own record lists doubts.", "r²SCAN+rVV10": 1.37, "PBEsol": 1.34, "rev-vdW-DF2": 1.29}, {"member": "Re", "note": "Its flat form's atoms differ in height by 0.9 Å, so that form isn't a level layer. Its own record lists doubts.", "r²SCAN+rVV10": 3.03, "PBEsol": 3.21, "rev-vdW-DF2": 3.16}, {"member": "Rh", "note": "Its own record lists doubts.", "r²SCAN+rVV10": 1.2, "PBEsol": 1.4, "rev-vdW-DF2": 1.32}, {"member": "Ru", "note": "Its own record lists doubts.", "r²SCAN+rVV10": 1.74, "PBEsol": 1.8, "rev-vdW-DF2": 1.76}, {"member": "Sb", "note": "In PBEsol its lone adatom is another, from a wider search.", "r²SCAN+rVV10": 1.19, "PBEsol": 1.31, "rev-vdW-DF2": 1.26}, {"member": "Ta", "note": "Its own record lists doubts.", "r²SCAN+rVV10": 2.43, "PBEsol": 2.66, "rev-vdW-DF2": 2.55}, {"member": "Ti", "note": "Its flat form's atoms differ in height by 1.1 Å, so that form isn't a level layer. In PBEsol its lone adatom is another, from a wider search. Its own record lists doubts.", "r²SCAN+rVV10": 0.87, "PBEsol": 1.32, "rev-vdW-DF2": 1.25}, {"member": "W", "note": "Its own record lists doubts.", "r²SCAN+rVV10": 3.02, "PBEsol": 3.36, "rev-vdW-DF2": 3.27}, {"member": "Zn", "note": "Its flat form's atoms differ in height by 0.9 Å, so that form isn't a level layer.", "r²SCAN+rVV10": 0.29, "PBEsol": 0.33, "rev-vdW-DF2": 0.18}], "agreement": {"margin": 0.04, "all methods": {"on_each_member's_sign": {"agree": 24, "disagree": 0}, "on_each_pair's_order": {"agree": 233, "disagree": 18, "too_close_to_tell": 25}}, "PBEsol against r²SCAN+rVV10": {"on_each_member's_sign": {"agree": 24, "disagree": 0}, "on_each_pair's_order": {"agree": 233, "disagree": 17, "too_close_to_tell": 26}, "mean_difference": 0.253, "mean_absolute_difference_as_percent_of_the_mean_size": 19.0, "mean_absolute_difference_in_changes_between_members_as_percent_of_their_mean_size": 29.1}, "rev-vdW-DF2 against r²SCAN+rVV10": {"on_each_member's_sign": {"agree": 24, "disagree": 0}, "on_each_pair's_order": {"agree": 237, "disagree": 17, "too_close_to_tell": 22}, "mean_difference": 0.143, "mean_absolute_difference_as_percent_of_the_mean_size": 13.0, "mean_absolute_difference_in_changes_between_members_as_percent_of_their_mean_size": 25.9}}}, {"quantity": "energy per atom over the bulk metal, in eV", "methods_and_checks": ["Slab DFT in our DFT code, on the lowest flat and heaped clusters that a search with learned potentials and DFT found. Each semilocal method relaxed those, and any hybrid's or VASP's values are single points. A positive binding is a gain. One that breaks or much stretches a bond of the slab counts as reacted, and is used only where no other was found, or where most clusters react. A cluster is heaped if an atom sits on top of others, or stands over 1.2 Å above one and clearly further from the slab, so an upright one counts. Any other is called flat, and can be tilted, puckered or even three-dimensional. Either may be a saddle. This method missed our own marks against measurements. In r²SCAN+rVV10, dimers' binding on metals had a median error of 47% (0.09 eV; always guessing the measured median gives 34%), too strong in 6 of 14, with the right sign in 10 of 11 changes over 0.1 eV. Lone atoms' binding, nearly all on metals, had a median error of 26% (0.53 eV; always guessing the measured median gives 15%), too strong in 21 of 26, with the right sign in 48 of 62 changes over 0.1 eV. Whether the flat cluster of six is the lower gave the observed wetting in 50 of 59 pairs, and wrongly said 'wets' in 9 and 'does not wet' in 0, while guessing that metals alone are wetted gets 50. No nitride, silica or passivated face was among these. The search can miss a form's lowest cluster, and the slab, its mesh or a sheet's cell can be too small. A search of twice the effort from another seed, on 25 random pairs whose surface mostly stays intact, ended over 0.1 eV lower for 8 of 129 structures and as much higher for 1 (by at most 1.2 eV, or 11% of that one's binding against free atoms). It found 6 forms that the first hadn't, and missed 3. With a denser mesh (and a metal one layer thicker) or a wider sheet, the binding per atom of 12 clusters of four against free atoms moved by at most 0.09 eV (2%). Heaped less flat moved by at most 0.11 eV (10% of its mean size), but for one case whose new search missed the lowest heap, by 2.0 eV."], "members": [{"member": "Ag", "r²SCAN+rVV10": 1.18, "PBEsol": 1.2, "rev-vdW-DF2": 1.07}, {"member": "Al", "note": "Its flat form's atoms differ in height by 1.1 Å, so that form isn't a level layer. Its own record lists doubts.", "r²SCAN+rVV10": 0.77, "PBEsol": 0.84, "rev-vdW-DF2": 0.71}, {"member": "Au", "note": "Its own record lists doubts.", "r²SCAN+rVV10": 1.21, "PBEsol": 1.21, "rev-vdW-DF2": 1.09}, {"member": "Co", "note": "Its flat form's atoms differ in height by 1.1 Å, so that form isn't a level layer. Its own record lists doubts.", "r²SCAN+rVV10": 1.71, "PBEsol": 1.96, "rev-vdW-DF2": 1.85}, {"member": "Cu", "r²SCAN+rVV10": 1.33, "PBEsol": 1.34, "rev-vdW-DF2": 1.22}, {"member": "Fe", "note": "Its flat form's atoms differ in height by 1.0 Å, so that form isn't a level layer. Its own record lists doubts.", "r²SCAN+rVV10": 1.71, "PBEsol": 1.85, "rev-vdW-DF2": 1.72}, {"member": "Ir", "note": "Its flat form's atoms differ in height by 0.9 Å, so that form isn't a level layer. In rev-vdW-DF2 its lone adatom is another, from a wider search. Its own record lists doubts.", "r²SCAN+rVV10": 2.49, "PBEsol": 2.57, "rev-vdW-DF2": 2.44}, {"member": "Mg", "note": "Its own record lists doubts.", "r²SCAN+rVV10": 0.53, "PBEsol": 0.52, "rev-vdW-DF2": 0.38}, {"member": "Mo", "note": "Its own record lists doubts.", "r²SCAN+rVV10": 2.44, "PBEsol": 2.46, "rev-vdW-DF2": 2.37}, {"member": "Nb", "note": "Its own record lists doubts.", "r²SCAN+rVV10": 1.95, "PBEsol": 2.0, "rev-vdW-DF2": 1.92}, {"member": "Ni", "note": "Its own record lists doubts.", "r²SCAN+rVV10": 1.53, "PBEsol": 1.55, "rev-vdW-DF2": 1.44}, {"member": "Pd", "note": "Its own record lists doubts.", "r²SCAN+rVV10": 1.34, "PBEsol": 1.37, "rev-vdW-DF2": 1.28}, {"member": "Pt", "note": "Its flat form's atoms differ in height by 0.9 Å, so that form isn't a level layer. Its own record lists doubts.", "r²SCAN+rVV10": 1.64, "PBEsol": 1.68, "rev-vdW-DF2": 1.56}, {"member": "Re", "note": "Its flat form's atoms differ in height by 0.9 Å, so that form isn't a level layer. Its own record lists doubts.", "r²SCAN+rVV10": 2.86, "PBEsol": 2.85, "rev-vdW-DF2": 2.73}, {"member": "Rh", "note": "Its own record lists doubts.", "r²SCAN+rVV10": 1.9, "PBEsol": 2.03, "rev-vdW-DF2": 1.92}, {"member": "Ru", "note": "Its own record lists doubts.", "r²SCAN+rVV10": 2.43, "PBEsol": 2.58, "rev-vdW-DF2": 2.45}, {"member": "Ta", "note": "Its own record lists doubts.", "r²SCAN+rVV10": 2.31, "PBEsol": 2.3, "rev-vdW-DF2": 2.18}, {"member": "Ti", "note": "Its flat form's atoms differ in height by 1.1 Å, so that form isn't a level layer. In PBEsol its lone adatom is another, from a wider search. Its own record lists doubts.", "r²SCAN+rVV10": 1.21, "PBEsol": 1.33, "rev-vdW-DF2": 1.25}, {"member": "W", "note": "Its own record lists doubts.", "r²SCAN+rVV10": 3.06, "PBEsol": 2.97, "rev-vdW-DF2": 2.83}, {"member": "Zn", "note": "Its flat form's atoms differ in height by 0.9 Å, so that form isn't a level layer.", "r²SCAN+rVV10": 0.86, "PBEsol": 0.88, "rev-vdW-DF2": 0.67}], "agreement": {"margin": 0.04, "all methods": {"on_each_member's_sign": {"agree": 20, "disagree": 0}, "on_each_pair's_order": {"agree": 178, "disagree": 0, "too_close_to_tell": 12}}, "PBEsol against r²SCAN+rVV10": {"on_each_member's_sign": {"agree": 20, "disagree": 0}, "on_each_pair's_order": {"agree": 178, "disagree": 0, "too_close_to_tell": 12}, "mean_difference": 0.0515, "mean_absolute_difference_as_percent_of_the_mean_size": 3.7, "mean_absolute_difference_in_changes_between_members_as_percent_of_their_mean_size": 10.1}, "rev-vdW-DF2 against r²SCAN+rVV10": {"on_each_member's_sign": {"agree": 20, "disagree": 0}, "on_each_pair's_order": {"agree": 179, "disagree": 0, "too_close_to_tell": 11}, "mean_difference": -0.069, "mean_absolute_difference_as_percent_of_the_mean_size": 5.3, "mean_absolute_difference_in_changes_between_members_as_percent_of_their_mean_size": 11.9}}}]}